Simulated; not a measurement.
{"material": "amorphous Mg₆₁Si₃₉ oxide", "family": "silicate, aluminate and oxynitride glasses", "design": {"Al": 0, "Mg": 61, "Sr": 0, "La": 0, "Y": 0, "Sc": 0, "Ta": 0, "Ti": 0, "nitrogen": 0}, "nominal_atomic_percent": {"Mg": 25.52, "Si": 16.32, "O": 58.16}, "method": "One small cell of this glass, which a learned potential quenched from the melt. r²SCAN in the DFT code relaxed the atoms without spin, in a cell whose volume the potential had set, and HSE06 was run on the result. A gap lies between a cell's highest filled and lowest empty levels at Γ, so tail and defect states count. The formation energy is from the elements' crystals and O₂ and N₂ molecules, with no correction. The quench is many orders of magnitude faster than any real melt's, and the glass has no hydrogen or pores, so a deposited film may be denser or lighter. This composition may crystallise or unmix when it is really melted.", "check_against_measurements": "None of these values has been checked against measurements.", "atoms_in_the_cell": {"Mg": 20, "O": 46, "Si": 13}, "shows_crystalline_order": false, "formation_energy_ev_per_atom": -2.914, "r2scan_gap_ev": 4.194, "hse06_gap_ev": 5.296, "relaxation": {"converged": true, "steps": 8, "energy_change_ev": -0.128, "largest_force_left_ev_per_angstrom": 0.016}, "structure_from_the_learned_potential": {"cubic_cell_side_angstrom": 9.87, "positions_angstrom": {"Mg": [[6.274, 8.526, 0.006], [2.907, 8.624, 0.559], [0.624, 9.176, 5.278], [0.685, 6.514, 8.796], [3.936, 2.503, 7.149], [3.19, 4.001, 4.074], [9.455, 9.094, 0.859], [3.206, 7.965, 4.792], [1.153, 3.356, 7.283], [0.417, 1.862, 2.991], [7.287, 2.122, 7.902], [4.888, 0.928, 9.659], [5.414, 7.338, 7.304], [5.636, 4.056, 1.512], [5.754, 0.417, 6.038], [8.196, 4.193, 3.798], [0.107, 6.478, 5.664], [5.437, 5.901, 4.244], [8.121, 4.605, 9.321], [5.917, 2.145, 3.666]], "O": [[6.93, 8.385, 8.005], [3.252, 5.988, 5.051], [1.961, 3.478, 1.293], [3.888, 5.779, 7.621], [7.244, 5.854, 3.387], [6.938, 2.622, 2.01], [8.154, 2.675, 9.585], [1.935, 8.373, 6.645], [4.59, 9.282, 1.344], [9.048, 7.226, 1.945], [4.459, 1.754, 5.072], [6.875, 0.502, 0.293], [9.11, 8.131, 6.294], [2.135, 2.354, 3.947], [7.584, 2.61, 4.684], [8.395, 6.224, 7.815], [0.804, 7.496, 4.139], [2.496, 9.684, 4.255], [9.426, 8.215, 8.998], [5.96, 0.104, 3.658], [4.359, 2.482, 0.775], [1.284, 5.554, 7.046], [4.98, 4.139, 3.381], [4.024, 4.861, 0.278], [2.416, 6.89, 9.562], [2.841, 3.777, 6.127], [1.409, 5.811, 2.269], [9.451, 2.511, 6.72], [6.688, 7.996, 1.876], [0.109, 4.998, 0.082], [4.694, 7.631, 3.525], [7.121, 4.09, 7.611], [9.62, 0.899, 4.593], [8.694, 5.065, 5.508], [6.284, 6.104, 6.067], [9.659, 3.773, 2.584], [2.578, 1.053, 6.519], [4.397, 8.854, 6.486], [7.077, 5.553, 0.835], [5.388, 1.509, 7.825], [9.138, 0.994, 1.566], [7.611, 0.756, 6.458], [2.638, 3.127, 8.62], [3.202, 9.705, 8.803], [4.995, 7.224, 9.294], [1.299, 8.505, 1.678]], "Si": [[0.742, 7.27, 2.555], [8.607, 1.702, 5.592], [2.912, 1.241, 4.826], [3.181, 3.4, 0.226], [5.422, 8.82, 2.694], [3.007, 9.424, 7.229], [7.781, 1.705, 0.954], [3.802, 6.191, 9.226], [7.514, 6.576, 2.001], [0.718, 4.525, 1.505], [8.435, 7.944, 7.726], [7.56, 5.276, 6.639], [2.809, 5.361, 6.472]]}}, "structure_relaxed_by_dft": {"cubic_cell_side_angstrom": 9.87, "positions_angstrom": {"Mg": [[6.265, 8.535, 0.01], [2.893, 8.628, 0.553], [0.6, 9.173, 5.278], [0.686, 6.508, 8.778], [4.108, 2.61, 7.081], [3.188, 4.033, 4.087], [9.419, 9.089, 0.88], [3.19, 7.969, 4.812], [1.358, 2.798, 7.206], [0.403, 1.882, 3.0], [7.324, 2.102, 7.906], [4.88, 0.953, 9.657], [5.394, 7.349, 7.312], [5.656, 4.068, 1.53], [5.773, 0.399, 6.085], [8.172, 4.187, 3.779], [0.044, 6.478, 5.668], [5.421, 5.918, 4.243], [8.126, 4.605, 9.295], [5.929, 2.138, 3.654]], "O": [[6.908, 8.412, 7.999], [3.26, 5.996, 5.081], [1.954, 3.478, 1.247], [3.857, 5.766, 7.634], [7.211, 5.85, 3.379], [6.961, 2.644, 2.018], [8.164, 2.681, 9.585], [1.9, 8.455, 6.645], [4.594, 9.268, 1.316], [9.054, 7.196, 1.963], [4.481, 1.777, 5.097], [6.882, 0.514, 0.302], [9.081, 8.139, 6.3], [2.148, 2.374, 3.953], [7.595, 2.6, 4.675], [8.353, 6.215, 7.812], [0.829, 7.487, 4.151], [2.547, 9.7, 4.263], [9.394, 8.201, 9.011], [5.926, 0.12, 3.633], [4.383, 2.483, 0.839], [1.268, 5.702, 7.015], [4.968, 4.15, 3.39], [4.039, 4.853, 0.275], [2.414, 6.889, 9.581], [2.821, 3.796, 6.139], [1.435, 5.813, 2.271], [9.454, 2.478, 6.712], [6.698, 7.998, 1.872], [0.092, 5.033, 0.099], [4.673, 7.635, 3.513], [7.065, 4.069, 7.588], [9.634, 0.896, 4.582], [8.632, 5.07, 5.492], [6.237, 6.111, 6.073], [9.671, 3.791, 2.581], [2.558, 1.127, 6.527], [4.371, 8.881, 6.496], [7.092, 5.547, 0.827], [5.417, 1.502, 7.841], [9.147, 1.007, 1.572], [7.622, 0.75, 6.446], [2.747, 3.039, 8.616], [3.18, 9.732, 8.813], [4.992, 7.212, 9.292], [1.287, 8.509, 1.689]], "Si": [[0.745, 7.261, 2.563], [8.605, 1.683, 5.573], [2.948, 1.261, 4.813], [3.218, 3.381, 0.233], [5.409, 8.821, 2.684], [2.987, 9.469, 7.236], [7.789, 1.72, 0.958], [3.795, 6.183, 9.234], [7.507, 6.57, 2.006], [0.728, 4.536, 1.492], [8.409, 7.933, 7.734], [7.514, 5.271, 6.633], [2.752, 5.378, 6.491]]}}, "run_times": ["a learned potential's quench at 7 K/ps in LAMMPS, 4 melts to a run, 4 runs (399 atoms): 5,058 to 5,168 s each on 4 vCPUs (Intel Xeon).", "a learned potential's quench of 6 small cells in LAMMPS (79 atoms): 340 s on 4 vCPUs (Intel Xeon).", "r²SCAN relaxation, 6 runs (79 to 81 atoms): 20 to 86 s each on 16 vCPUs (Intel Xeon).", "r²SCAN single point, 6 runs (79 to 81 atoms): 11 to 31 s each on 16 vCPUs (Intel Xeon).", "HSE06 single point, 6 runs (79 to 81 atoms): 48 to 131 s each on 16 vCPUs (Intel Xeon)."]}